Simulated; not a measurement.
{"formula": "BaIr2Si9", "space_group": "C2/c", "property": "orbital make-up of the electronic states", "method": {"name": "r²SCAN, with Löwdin's projections of the states", "program": "our DFT code", "known_error": "In our tests on 61 crystals, our DFT code and VASP agreed within 0.05 eV on a centre and 1 point on a share nine times in ten, but another choice of orbitals often changes a share by 10 to 60% of itself, and typically moves a centre by 0.1 eV, or by 0.3 for an early metal's d and 0.7 for a metal's p."}, "notes": ["Our DFT code projects the states on free atoms' orbitals, made orthogonal by Löwdin's method, and our own script averages over energy, so counts and shares are approximate.", "A shell's centre is the mean energy of the middle 80% of its filled states, over all its element's atoms, and its marks are the means around their 10% and 90% points. Its count includes its share of the bonds, so a formally empty shell has one too.", "Energies are from the valence-band top, and states are counted down to −12 eV, or −17 for Ba 5p and Si 3p. A shell may have gaps between its marks, so its centre is a mean and needn't be a level. Weight in a distant band can pull a mark far out, and the centre too.", "The shares of the highest filled and the lowest empty state are means over any states that are degenerate with them. Those within 0.3 eV can differ, since a flatter band nearby can outweigh that state.", "The rest of the states lies in shells that aren't named, such as most elements' outer s, or in no orbital, as between the atoms. Most metals' empty p shells aren't projected on, so their neighbours' counts and shares take in part of that weight.", "The empty d shell of Ba is projected on for the shares, and not for the counts.", "The d shell of Ba is wide enough to take in part of the neighbours' states, so its weight in the filled states can be too high.", "These states are calculated without spin–orbit coupling, which would split Ba 5p and Ir 5d.", "The remaining notes are on the crystal's structure and ground state.", "In an intermetallic compound, boride, carbide or silicide of a transition metal, the gap in r²SCAN can be too wide as well as too narrow."], "structure": {"cell": {"a": 6.244, "b": 21.378, "c": 6.245, "beta": 90.34}, "sites": [["Ba", "4e", 0, 0.1867, 0.25], ["Ir", "4e", 0, 0.5691, 0.25], ["Ir", "4e", 0, 0.932, 0.25], ["Si", "4e", 0, 0.7504, 0.25], ["Si", "8f", 0.0012, 0.3397, 0.9768], ["Si", "8f", 0.1278, 0.045, 0.1135], ["Si", "8f", 0.1288, 0.4556, 0.3873], ["Si", "8f", 0.2272, 0.1593, 0.7505]], "relaxed_in": "r²SCAN", "starting_structure": "a guess, made by putting other elements into another crystal's structure, and relaxing or resizing it with learned potentials"}, "values": {"filled_shells": {"Ba 5p": {"electrons_per_atom": 5.9, "centre_eV": -13.93, "lower_mark_eV": -14.2, "upper_mark_eV": -12.0}, "Ir 5d": {"electrons_per_atom": 8.1, "centre_eV": -3.81, "lower_mark_eV": -6.5, "upper_mark_eV": -1.7}, "Si 3p": {"electrons_per_atom": 2.8, "centre_eV": -4.23, "lower_mark_eV": -9.6, "upper_mark_eV": -1.0}}, "shares_within_0.3_eV_of_the_valence_band_top_percent": {"Si 3p": 55, "Ir 5d": 21, "Ba 5d": 3, "the rest": 21}, "shares_within_0.3_eV_of_the_conduction_band_bottom_percent": {"Si 3p": 40, "Ir 5d": 23, "Ba 5d": 11, "the rest": 26}, "shares_of_the_highest_filled_state_percent": {"Si 3p": 51, "Ir 5d": 20, "Ba 5d": 1, "the rest": 29}, "shares_of_the_lowest_empty_state_percent": {"Si 3p": 40, "Ir 5d": 35, "Ba 5d": 6, "the rest": 19}}, "ground_state": {"method": "r²SCAN", "program": "our DFT code", "energy_above_hull_meV_per_atom": 0, "magnetic_order": "none"}, "notes_on_the_results": {"notes": ["The highest energy at which Ba 5p holds most of the states is −13.82 eV, and the next band begins 0.45 eV above that."]}, "run_times": {"this_property": ["Our DFT code, r²SCAN single point with density of states, 2 runs (24 atoms, 5×5×5 k-mesh, 900-point k-mesh for the density of states): 79 s each on 16 vCPUs (AMD EPYC).", "Of these, the runs added for the analysis of the shells (methods run: r²SCAN) used 21 vCPU-minutes.", "Of these, the runs added for the analysis of the band edges (methods run: r²SCAN) used 21 vCPU-minutes.", "A calculation may also rest on runs that weren't added for it."]}}